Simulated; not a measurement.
{"reaction": "RhCl3F3 + HCl → RhCl4F2 + HF", "what": "Protolysis in the gas: the Cl of HCl takes the place of F on Rh, and that leaves with its H.", "about": "One reaction of two uncharged molecules in the gas. The first is a precursor for atomic layer or chemical vapour deposition, a fragment of one or the product of its earlier exchanges, and the other a co-reactant, etchant, by-product or radical that it may meet. Such reactions run where doses overlap, and are only analogues of those on a surface. The reaction was listed by rule, so the same pair may react faster in another way, and its molecules may never have been made. Each is taken as a monomer, though some, such as BH3 and many of Al's, dimerise. Formulas show which atoms are joined, and no multiple bonds.", "method": {"program": "PySCF 2.15.1, in Gaussian basis sets with density fitting. Elements beyond Kr have scalar-relativistic core potentials, and lighter ones no relativity.", "search": "The learned potential OrbMol-v2 searched each molecule's shapes, conformers and spins. It sought the path from random guesses with the bonds half made, and by drawing the free molecules together, and followed each saddle down on both sides. Isomers of one complex are taken to interconvert freely.", "structures": "The lowest few forms of each molecule and the lowest path's saddles were relaxed in ωB97X-D3(BJ), in def2-TZVP with def2-SVP on C and H. So were that path's intermediates, and the reactants' complex and the deepest one where the potential binds them by over 34 kJ/mol, in one whole spin. That functional also gave the harmonic vibrations (by finite differences), the dipoles, the Mayer bond orders and the Hirshfeld charges, whose free atoms are spherical, spin-restricted Hartree–Fock ones.", "energies": "Single points on those structures in def2-TZVPD, with no counterpoise correction. ωB97M-V is the main method, and each molecule has the spin that is lowest in it. Open shells are unrestricted, and so is a singlet saddle, pair's complex or molecule with a partly filled d shell, where ωB97X-D3(BJ) finds that lower. Those states were tested for stability only in that functional, from which the others start. The d⁰ molecules of Cr, Ru and Os were tested too, unless a doubt says otherwise, but are taken as open shells only where all four functionals prefer that by 8 kJ/mol or more, since exact exchange favours it. Other singlet molecules are restricted and untested. r²SCAN has no exact exchange, and usually puts barriers too low. Spin–orbit coupling is left out, but for the levels of free O, OH and halogen atoms, which are from separate first-order PBE0 runs in our DFT code.", "CCSD(T)": "On restricted Hartree–Fock orbitals with a frozen core, in def2-TZVPP, plus MP2's change on going to def2-QZVPP. It isn't extrapolated to a complete basis. Transition metals' outer s and p shells, and the d shells of Ga to Br and In to I, are correlated in these valence bases with no counterpoise correction, which overbinds their saddles and complexes (by up to 26 kJ/mol, or 39%, in a few tests in MP2).", "thermal_terms": "Ideal gases at 1 bar, of rigid rotors with unscaled harmonic vibrations, each in one conformer. The entropy of modes under about 100 cm⁻¹ is damped by Grimme's formula. All the methods share these terms.", "rates": "Transition-state theory from the free reactants over each saddle, with Eckart's tunnelling. That is in series with their meeting, as hard spheres 5 Å across, and with the products' parting, by detailed balance with such a meeting (or for a single product, with its falling apart at kT/h). They're forward rates, in the limit of high pressure, with any complex in a steady state. An error of 10 kJ/mol changes one eightfold at 300 °C. The shared entropies' error can be tenfold too, and isn't in the spread."}, "known_errors": ["Against measurements on small molecules, ωB97M-V missed three of our five marks. Its reaction enthalpies are off by 7 kJ/mol on average (8%) in 27 cases with no transition metal, which passed, and by 20 (24%) in 14 with one, which missed. Its 16 rates of abstraction are off threefold on average, which passed. Its 12 other rates are off twentyfold, and their changes between like cases by 106%, which missed. The worst are its only two of transition metals: Ti(NMe2)4 with NH3 is ten million times too slow, for no known reason, and Fe(CO)4 with H2, which changes spin, 20,000 times too fast. Its 20 activation energies are off by 7 kJ/mol (42%), which missed. In that order CCSD(T), which lacks that Ti case, is off by 6%, 16%, elevenfold, eightfold and 21%. Four more cases have no calculated rate. Nearly all the rates are of silanes and germanes, and none is of Mo, W, Ru, Rh or Ir, nor of an exchange between centres, a silylation, an addition to an oxo or a transfer of O.", "DFT refines only the potential's lowest saddle for a stage, unless that fails. "], "molecules": {"RhCl3F3": {"spin": "quartet", "other_spins_over_it_kJ_mol": {"doublet, as one determinant that mixes spins (⟨S²⟩ is 1.77 in ωB97M-V), so the pure spin's gap can be far from this": {"ωB97M-V": 2.6, "PW6B95-D3(BJ)": -0.1, "PBE0-D3(BJ)": -1.6, "r²SCAN-D4": -7.8}}, "reacting_bonds": ["Rh–F 1.86 Å, order 0.82"], "charges_e": ["Rh +0.69"], "dipole_D": 2.0, "symmetry_number": 1}, "HCl": {"spin": "singlet", "reacting_bonds": ["H–Cl 1.28 Å, order 0.99"], "dipole_D": 1.26, "symmetry_number": 1}, "RhCl4F2": {"spin": "quartet", "reacting_bonds": ["Rh–Cl 2.30 Å, order 0.67"], "charges_e": ["Rh +0.54"], "dipole_D": 0.0, "symmetry_number": 4}, "HF": {"spin": "singlet", "reacting_bonds": ["H–F 0.93 Å, order 0.97"], "dipole_D": 1.9, "symmetry_number": 1}}, "reaction_enthalpy_at_298_K_kJ_mol": {"ωB97M-V": -78.9, "PW6B95-D3(BJ)": -75.3, "PBE0-D3(BJ)": -66.7, "r²SCAN-D4": -22.3, "CCSD(T)": -75.2, "range": "56.6 kJ/mol, 89% of their mean size", "signs": "agree"}, "of_which_zero_point_kJ_mol": 3.8, "reaction_entropy_at_298_K_J_mol_K": -13.5, "ωB97M-V_reaction_free_energy_at_1_bar_kJ_mol": {"100 °C": -73.8, "200 °C": -72.4, "300 °C": -70.9, "400 °C": -69.5}, "doubts": ["Some of these results are doubtful; see the notes after them."], "notes_on_the_results": {"doubts": ["CCSD(T) is unsure for RhCl3F3, whose T1 diagnostic is 0.059.", "RhCl3F3 is lower as a doublet in r²SCAN-D4 (8 kJ/mol), but every method's values are for the quartet.", "In ωB97X-D3(BJ) RhCl3F3 has a doublet form at least 102 kJ/mol lower, in which a new Cl–Cl bond has formed and a ligand has left the Rh, so it may not last.", "In ωB97X-D3(BJ) RhCl4F2 has a doublet form at least 91 kJ/mol lower, in which a new Cl–Cl bond has formed and a ligand has left the Rh, so it may not last.", "Its highest saddle lies below the free reactants in electronic energy, where transition-state theory overstates the rate. No barrier was sought on the way into the complex before it."]}, "run_times": ["search over shapes, conformers and spins, with the learned potential OrbMol-v2, 4 runs (2 to 7 atoms): 10 to 34 s each on 4 vCPUs (AMD EPYC).", "ωB97X-D3(BJ) relaxations and vibrations, and single points in four functionals, in PySCF, 2 runs (7 atoms): 7,624 to 10,863 s each on 16 vCPUs (AMD EPYC, Intel Xeon).", "ωB97X-D3(BJ) relaxations and vibrations, and single points in four functionals, in PySCF, 2 runs (2 atoms): 8 to 10 s each on 4 vCPUs (AMD EPYC).", "search for a reaction's path, with the learned potential OrbMol-v2, 2 runs (9 atoms): 178 to 261 s each on 16 vCPUs (AMD EPYC).", "ωB97X-D3(BJ) saddle search and vibrations, and single points in four functionals, in PySCF, 2 runs (9 atoms): 4,541 to 11,653 s each on 8 vCPUs (Intel Xeon).", "ωB97X-D3(BJ) relaxation of a complex, its vibrations, and single points in four functionals, in PySCF (9 atoms): 2,596 s on 8 vCPUs (AMD EPYC).", "CCSD(T) in a triple-zeta basis, and MP2 in that and a quadruple-zeta one, in PySCF, 2 runs (7 to 9 atoms): 13,813 to 19,627 s each on 32 vCPUs (AMD EPYC).", "CCSD(T) in a triple-zeta basis, and MP2 in that and a quadruple-zeta one, in PySCF (7 atoms): 8,630 s on 16 vCPUs (AMD EPYC).", "CCSD(T) in a triple-zeta basis, and MP2 in that and a quadruple-zeta one, in PySCF, 2 runs (2 atoms): 4 s each on 4 vCPUs (AMD EPYC)."]}